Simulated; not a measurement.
{"material": "P4mm BaTiO₃(100) on I-42m Cu₂CdGeTe₄(001)", "family": "junctions of semiconductors and insulators", "design": {"substrate": "Cu2CdGeTe4", "film": "BaTiO3", "fit": 1}, "method": "One abrupt interface between two stoichiometric slabs in vacuum, at 0 K, with the film strained to the substrate. The bulk runs that line the slabs up are on that build too, but HSE06's edges are from an earlier one, and keep the places that they have there against the middle of r²SCAN+rVV10's gap. Indices are on the axes of each space group's standard setting. Each crystal was relaxed beforehand in r²SCAN+rVV10 in VASP. The learned potential PET-MAD ranked its faces and endings, and with D3 chose the arrangement, and but for magnetic metals and some other magnets set the film's thinning and inner displacements and each slab's far face, which DFT at first holds as they are. On earlier builds of our DFT code (PAW, 480 eV, dipole correction), r²SCAN+rVV10 first relaxed up to 6 Å on each side of the interface, and the same atoms of each slab alone, for up to three pairs of endings. The reported pair is the one that then had the highest work of separation less the cost of its two cuts, which is the potential's less what the bare slabs gain in DFT. Our DFT code's own optimiser moved every atom of the film, in the joined cell and alone, and the substrate's outer layers in the joined cell. The bare substrate stayed as it was. Band edges are those of the unstrained bulk crystals in HSE06, plus any spin–orbit shift, lined up by the atoms' potentials in each slab's middle, and followed to the interface along any field there. The spin–orbit shifts of Cu₂CdGeTe₄ are HSE06's own, on that build. They're how far the whole zone's edges move, against the mean potential, when the coupling is turned on. The spin–orbit shifts of BaTiO₃ are from r²SCAN in VASP.", "check_against_measurements": {"summary": "The valence offsets were compared with published measurements on 103 pairs, whatever face was measured, and the conduction offsets on 40, many of them derived from measured gaps. They were 0.91 and 0.93 eV off (root mean square). Half of the valence offsets were within 0.38 eV, but 19 missed by over 1 eV, and the worst by 3.9 eV. Sorted afterwards, those with a face that is said to be made neutral by a partly filled plane, or with a warning of a field, did no better than predicting no change, and those with a gap of over 6 eV were about 1.2 eV off. The work and the dipole are unchecked. About a fifth of the library was added after this comparison: most of its magnets, ordered alloys and semimetals, every crystal of over 24 atoms, and those with Pr, Nd or a noble gas.", "properties": {"valence offset": {"bar": "missed, with a mean error in a change of 0.92 eV, against a bar of 0.35 and 1.76 for predicting no change", "least_change_taken_as_resolved": "0.95 eV"}, "conduction offset": {"bar": "missed, with a mean error in a change of 0.70 eV, against a bar of 0.35 and 1.42 for predicting no change", "least_change_taken_as_resolved": "0.95 eV"}}}, "known_limit": "Our DFT code often warns that a k-mesh, which is shifted off Γ, lacks the crystal's symmetry. For 107 bulk crystals with that warning, the HSE06 gaps were within 0.1 eV of VASP's. Its effect on the slabs is untested.", "warnings": ["Nothing tests how far the two crystals would react in time, or whether this interface could be grown. Other faces, endings or oxygen contents can give very different values."], "caution": "Some of these results are doubtful; see the notes after them.", "substrate": {"formula": "Cu2CdGeTe4", "space_group": "I-42m", "lattice_lengths_A": [6.153, 6.153, 11.938], "face": "(001)", "cells_in_the_ending": 1, "outer_planes_before_relaxing": "Cu, Te₂ at 1.3 Å, CdGe at 3.0 Å (the cut goes through a plane of Cu₂, and leaves it partly filled, with Cu)", "on_the_relaxed_bare_face": "each element's outermost atom lies at a depth of 0.0 Å for Cu, 0.0 Å for Te, 1.7 Å for Cd and 1.8 Å for Ge", "hse06_gap_eV": 0.45, "r2scan_rvv10_gap_without_spin_orbit_coupling_eV": 0.17, "spin_orbit_coupling_included": true, "bare_ionisation_energy_eV": 4.78, "bare_electron_affinity_eV": 4.33}, "film": {"formula": "BaTiO3", "space_group": "P4mm", "lattice_lengths_A": [3.976, 3.976, 4.038], "face": "(100)", "cells_in_the_ending": 1, "outer_planes_before_relaxing": "TiO₂, BaO at 2.0 Å", "on_the_relaxed_bare_face": "each element's outermost atom lies at a depth of 0.0 Å for O, 0.1 Å for Ti and 2.0 Å for Ba", "note": "The lattice lengths are the unstrained crystal's, and the bare levels the strained film's.", "hse06_gap_eV": 3.28, "r2scan_rvv10_gap_without_spin_orbit_coupling_eV": 2.21, "spin_orbit_coupling_included": true, "bare_ionisation_energy_eV": 7.42, "bare_electron_affinity_eV": 4.14}, "fit": "5 cells of BaTiO₃(100) on 2 of Cu₂CdGeTe₄(001), with [012] along [110], in 75.7 Å² and 189 atoms; the film is strained by −2.1% and −3.6% in the plane, and started at +4.9% along its normal", "values": {"valence_offset_eV": null, "conduction_offset_eV": null, "work_of_separation_J_per_m2": null, "shortest_distance_across_A": 1.95, "interface_dipole_eV": null, "alignment": null}, "standard_errors": {"valence_offset_eV": null, "conduction_offset_eV": null, "interface_dipole_eV": null}, "definitions": {"valence_offset_eV": "The film's valence edge less the substrate's.", "conduction_offset_eV": "The film's conduction edge less the substrate's.", "work_of_separation_J_per_m2": "The energy to part the interface into two relaxed slabs, with the film still strained.", "shortest_distance_across_A": "The shortest distance between an atom of the substrate and one of the film.", "interface_dipole_eV": "How far joining raises the film's levels against the substrate's, from where a common vacuum level puts them.", "standard_errors": "Rough allowances for a field in a slab, charge in r²SCAN's bands or a semimetal's gap on the k-mesh. They aren't statistical, and leave out the method's own error."}, "search": ["Cu₂CdGeTe₄ ends, before relaxing and in one cell of its face, in Cu, Te₂ at 1.3 Å, CdGe at 3.0 Å (the cut goes through a plane of Cu₂, and leaves it partly filled, with Cu)", "BaTiO₃ ends, before relaxing and in one cell of its face, in TiO₂, BaO at 2.0 Å"], "other_endings": ["ranked 0.29 J/m² behind, while the films were nearly rigid, was the pair with BaTiO₃ ending in BaO, TiO₂ at 2.0 Å", "only the first pair of endings had its film freed, so the others' values aren't given"], "bonding": "shortest distance across 1.95 Å (O–Cu, the film's atom first); contacts within 1.17 times their covalent radii and 0.7 Å of both atoms' shortest: O–Cu 2.6 per nm² at 1.95–1.99 Å, Ti–Te 2.6 per nm² at 2.96–3.19 Å", "structure": {"cell_A": [[6.153, 6.153, 0.0], [-6.153, 6.153, 0.0], [0.0, 0.0, 56.0]], "symbols": "Cu Te Te Cd Ge Te Te Cu Cu Te Te Cd Ge Te Te Cu Cu Te Te Cd Ge Te Te Cu Cu Te Te Cd Ge Te Te Cu Cu Te Te Cd Ge Te Te Cu Cu Te Te Cd Ge Te Te Cu Cu Te Te Cd Ge Te Te Cu Cu Te Te Cd Ge Te Te Cu Ba O Ti O O Ba O Ti O O Ba O Ti O O Ba O Ti O O Ba O Ti O O Ba O Ti O O Ba O Ti O O Ba O Ti O O Ba O Ti O O Ba O Ti O O Ba O Ti O O Ba O Ti O O Ba O Ti O O Ba O Ti O O Ba O Ti O O Ba O Ti O O Ba O Ti O O Ba O Ti O O Ba O Ti O O Ba O Ti O O Ba O Ti O O Ba O Ti O O Ba O Ti O O Ba O Ti O O Ba O Ti O O", "substrate_atoms": 64, "positions_from_the_learned_potential_A": [[-3.07, 6.18, 6.65], [1.26, 4.59, 6.7], [-1.23, 7.74, 6.69], [-3.08, 9.22, 8.27], [6.15, 6.15, 8.38], [4.67, 4.69, 9.99], [-4.68, 7.61, 9.99], [0.0, 3.08, 11.33], [-3.08, 6.15, 11.33], [-1.63, 7.78, 12.67], [1.63, 4.53, 12.67], [0.0, 0.0, 14.31], [3.08, 3.08, 14.31], [1.63, 1.63, 15.96], [4.53, 4.53, 15.96], [-3.08, 6.15, 17.3], [0.0, 3.08, 17.3], [1.45, 4.7, 18.64], [-1.45, 7.6, 18.64], [3.08, 3.08, 20.28], [0.0, 0.0, 20.28], [4.7, 4.7, 21.92], [1.45, 1.45, 21.92], [0.0, 3.08, 23.26], [-3.08, 6.15, 23.26], [-1.59, 7.74, 24.6], [1.67, 4.5, 24.6], [0.06, 0.09, 26.38], [-3.04, 9.18, 26.27], [1.64, 1.75, 27.93], [-1.54, 10.6, 27.84], [0.24, 9.14, 29.18], [3.08, 6.18, 6.65], [1.26, 10.75, 6.7], [-1.23, 1.58, 6.69], [3.07, 9.22, 8.27], [-0.0, 6.15, 8.38], [-1.48, 4.69, 9.99], [1.47, 7.61, 9.99], [0.0, 9.23, 11.33], [3.08, 6.15, 11.33], [-1.63, 1.63, 12.67], [-4.53, 4.53, 12.67], [0.0, 6.15, 14.31], [-3.08, 3.08, 14.31], [1.63, 7.78, 15.96], [-1.63, 4.53, 15.96], [3.08, 6.15, 17.3], [0.0, 9.23, 17.3], [-4.7, 4.7, 18.64], [-1.45, 1.45, 18.64], [-3.08, 3.08, 20.28], [0.0, 6.15, 20.28], [-1.45, 4.7, 21.92], [1.45, 7.6, 21.92], [0.0, 9.23, 23.26], [3.08, 6.15, 23.26], [-1.61, 1.61, 24.59], [1.57, 10.71, 24.57], [0.11, 6.13, 26.33], [3.04, 9.24, 26.16], [1.85, 7.71, 27.88], [-2.01, 4.84, 27.69], [-1.29, 3.5, 29.57], [0.96, 8.77, 49.35], [-0.28, 6.31, 49.34], [-0.28, 6.3, 47.46], [-2.12, 5.69, 47.39], [-0.89, 8.15, 47.39], [0.95, 8.77, 45.32], [-0.27, 6.31, 45.29], [-0.31, 6.31, 43.41], [-2.08, 5.69, 43.22], [-0.86, 8.16, 43.23], [0.95, 8.77, 41.24], [-0.26, 6.31, 41.07], [-0.31, 6.31, 39.24], [-2.08, 5.69, 39.05], [-0.86, 8.16, 39.05], [0.95, 8.77, 37.07], [-0.26, 6.31, 36.9], [-0.28, 6.32, 35.05], [-2.11, 5.69, 34.9], [-0.87, 8.15, 34.91], [0.95, 8.77, 32.87], [-0.27, 6.31, 32.8], [-0.3, 6.31, 30.97], [-2.09, 5.69, 30.82], [-0.79, 8.12, 30.66], [-2.74, 7.54, 49.35], [-3.97, 5.08, 49.34], [-3.97, 5.07, 47.46], [0.34, 10.62, 47.39], [-4.58, 6.92, 47.39], [-2.74, 7.54, 45.32], [-3.96, 5.08, 45.29], [-4.0, 5.08, 43.41], [0.38, 10.61, 43.22], [-4.55, 6.92, 43.23], [-2.74, 7.54, 41.24], [-3.95, 5.08, 41.07], [-4.0, 5.08, 39.24], [0.38, 10.61, 39.05], [-4.55, 6.92, 39.05], [-2.74, 7.54, 37.07], [-3.95, 5.08, 36.9], [-3.97, 5.08, 35.05], [0.35, 10.62, 34.91], [-4.56, 6.92, 34.89], [-2.73, 7.55, 32.89], [-3.97, 5.04, 32.79], [-3.96, 5.11, 30.96], [0.43, 10.52, 30.66], [-4.57, 6.88, 30.86], [5.88, 6.31, 49.35], [-1.51, 10.0, 49.34], [-1.51, 9.99, 47.46], [2.8, 3.23, 47.39], [4.03, 5.69, 47.39], [5.87, 6.31, 45.32], [-1.5, 10.0, 45.29], [-1.54, 10.0, 43.41], [2.84, 3.23, 43.22], [4.07, 5.69, 43.23], [5.87, 6.31, 41.24], [-1.49, 10.0, 41.07], [-1.54, 10.0, 39.24], [2.84, 3.23, 39.05], [4.07, 5.69, 39.05], [5.87, 6.31, 37.07], [-1.49, 10.0, 36.9], [-1.51, 10.01, 35.05], [2.82, 3.23, 34.9], [4.04, 5.69, 34.9], [5.88, 6.32, 32.88], [-1.46, 9.97, 32.78], [-1.58, 10.06, 30.93], [2.84, 3.22, 30.83], [4.11, 5.69, 30.86], [2.19, 5.08, 49.35], [0.95, 2.61, 49.34], [0.95, 2.61, 47.46], [-0.89, 2.0, 47.39], [0.34, 4.46, 47.39], [2.18, 5.08, 45.32], [0.96, 2.62, 45.29], [0.92, 2.61, 43.41], [-0.85, 2.0, 43.22], [0.37, 4.46, 43.23], [2.18, 5.08, 41.24], [0.97, 2.62, 41.07], [0.92, 2.61, 39.24], [-0.85, 2.0, 39.05], [0.37, 4.46, 39.05], [2.18, 5.08, 37.07], [0.97, 2.62, 36.9], [0.95, 2.62, 35.05], [-0.87, 1.99, 34.9], [0.36, 4.46, 34.91], [2.19, 5.07, 32.9], [0.95, 2.63, 32.77], [1.01, 2.61, 30.93], [-0.85, 2.0, 30.7], [0.32, 4.43, 30.71], [-1.5, 3.84, 49.35], [3.41, 7.54, 49.34], [3.41, 7.53, 47.46], [1.57, 6.92, 47.39], [2.8, 9.38, 47.39], [-1.51, 3.85, 45.32], [3.42, 7.54, 45.29], [3.38, 7.54, 43.41], [1.61, 6.92, 43.22], [2.84, 9.39, 43.23], [-1.51, 3.85, 41.24], [3.43, 7.54, 41.07], [3.38, 7.54, 39.24], [1.61, 6.92, 39.05], [2.84, 9.39, 39.05], [-1.51, 3.85, 37.07], [3.43, 7.54, 36.9], [3.41, 7.54, 35.05], [1.59, 6.92, 34.9], [2.81, 9.38, 34.91], [-1.5, 3.84, 32.91], [3.44, 7.55, 32.8], [3.36, 7.52, 30.96], [1.63, 6.87, 30.84], [2.93, 9.37, 30.74]], "relaxed_positions_A": [[-3.07, 6.18, 6.65], [1.26, 4.59, 6.7], [-1.23, 7.74, 6.69], [-3.08, 9.22, 8.27], [6.15, 6.15, 8.38], [4.67, 4.69, 9.99], [-4.68, 7.61, 9.99], [0.0, 3.08, 11.33], [-3.08, 6.15, 11.33], [-1.63, 7.78, 12.67], [1.63, 4.53, 12.67], [0.0, 0.0, 14.31], [3.08, 3.08, 14.31], [1.63, 1.63, 15.96], [4.53, 4.53, 15.96], [-3.08, 6.15, 17.3], [0.0, 3.08, 17.3], [1.45, 4.7, 18.64], [-1.45, 7.6, 18.64], [3.08, 3.08, 20.28], [0.0, 0.0, 20.28], [4.7, 4.7, 21.92], [1.45, 1.45, 21.92], [0.0, 3.08, 23.26], [-3.08, 6.15, 23.26], [-1.61, 7.76, 24.62], [1.62, 4.55, 24.61], [0.06, 0.09, 26.31], [-3.07, 9.23, 26.24], [1.73, 1.67, 27.95], [-1.47, 10.58, 27.86], [0.01, 8.76, 28.9], [3.08, 6.18, 6.65], [1.26, 10.75, 6.7], [-1.23, 1.58, 6.69], [3.07, 9.22, 8.27], [-0.0, 6.15, 8.38], [-1.48, 4.69, 9.99], [1.47, 7.61, 9.99], [0.0, 9.23, 11.33], [3.08, 6.15, 11.33], [-1.63, 1.63, 12.67], [-4.53, 4.53, 12.67], [0.0, 6.15, 14.31], [-3.08, 3.08, 14.31], [1.63, 7.78, 15.96], [-1.63, 4.53, 15.96], [3.08, 6.15, 17.3], [0.0, 9.23, 17.3], [-4.7, 4.7, 18.64], [-1.45, 1.45, 18.64], [-3.08, 3.08, 20.28], [0.0, 6.15, 20.28], [-1.45, 4.7, 21.92], [1.45, 7.6, 21.92], [0.0, 9.23, 23.26], [3.08, 6.15, 23.26], [-1.61, 1.62, 24.59], [1.58, 10.71, 24.58], [-0.07, 6.09, 26.35], [3.02, 9.21, 26.16], [1.9, 7.55, 27.83], [-1.9, 4.56, 27.89], [-0.38, 2.82, 28.83], [1.22, 8.92, 49.24], [0.04, 6.39, 49.25], [0.03, 6.4, 47.38], [-1.81, 5.79, 47.3], [-0.59, 8.23, 47.3], [1.24, 8.88, 45.19], [0.03, 6.4, 45.14], [0.02, 6.4, 43.26], [-1.82, 5.79, 43.16], [-0.6, 8.24, 43.16], [1.25, 8.86, 41.07], [0.02, 6.4, 41.01], [0.01, 6.4, 39.13], [-1.84, 5.78, 39.03], [-0.6, 8.25, 39.03], [1.25, 8.85, 36.95], [0.01, 6.4, 36.89], [0.01, 6.39, 35.01], [-1.84, 5.78, 34.92], [-0.6, 8.26, 34.92], [1.22, 8.84, 32.8], [-0.0, 6.41, 32.82], [-0.02, 6.32, 30.96], [-1.81, 5.83, 30.86], [-0.53, 8.31, 30.72], [-2.45, 7.63, 49.23], [-3.66, 5.18, 49.26], [-3.67, 5.18, 47.24], [0.63, 10.71, 47.31], [-4.3, 7.03, 47.3], [-2.45, 7.63, 45.19], [-3.67, 5.18, 45.32], [-3.68, 5.17, 43.03], [0.63, 10.71, 43.21], [-4.29, 7.02, 43.16], [-2.45, 7.63, 41.07], [-3.68, 5.17, 41.19], [-3.68, 5.17, 38.88], [0.63, 10.71, 39.07], [-4.29, 7.01, 39.03], [-2.44, 7.64, 36.95], [-3.68, 5.17, 37.04], [-3.68, 5.16, 34.81], [0.63, 10.72, 34.95], [-4.28, 7.01, 34.91], [-2.43, 7.63, 32.81], [-3.68, 5.16, 32.89], [-3.7, 5.11, 30.92], [0.69, 10.76, 30.79], [-4.27, 7.04, 30.94], [6.19, 6.34, 49.24], [-1.23, 10.09, 49.26], [-1.22, 10.09, 47.24], [3.07, 3.32, 47.3], [4.32, 5.8, 47.3], [6.17, 6.38, 45.19], [-1.22, 10.09, 45.32], [-1.21, 10.09, 43.04], [3.09, 3.32, 43.16], [4.32, 5.79, 43.16], [6.17, 6.4, 41.07], [-1.21, 10.09, 41.2], [-1.21, 10.09, 38.89], [3.1, 3.33, 39.04], [4.32, 5.79, 39.04], [6.16, 6.41, 36.95], [-1.21, 10.1, 37.05], [-1.22, 10.09, 34.77], [3.11, 3.33, 34.92], [4.33, 5.78, 34.92], [6.16, 6.42, 32.81], [-1.19, 10.1, 32.9], [-1.31, 10.14, 30.78], [3.14, 3.35, 30.86], [4.36, 5.82, 30.91], [2.52, 5.15, 49.25], [1.22, 2.72, 49.25], [1.23, 2.71, 47.38], [-0.61, 2.1, 47.27], [0.63, 4.56, 47.27], [2.49, 5.16, 45.2], [1.23, 2.71, 45.14], [1.24, 2.71, 43.26], [-0.6, 2.09, 43.12], [0.63, 4.56, 43.12], [2.48, 5.17, 41.1], [1.24, 2.71, 41.01], [1.25, 2.71, 39.13], [-0.6, 2.09, 38.99], [0.63, 4.55, 39.0], [2.47, 5.17, 36.97], [1.26, 2.71, 36.89], [1.24, 2.71, 35.01], [-0.59, 2.1, 34.9], [0.63, 4.56, 34.9], [2.45, 5.18, 32.84], [1.24, 2.72, 32.82], [1.28, 2.65, 30.95], [-0.58, 2.16, 30.69], [0.66, 4.6, 30.79], [-1.26, 3.96, 49.25], [3.71, 7.63, 49.25], [3.71, 7.63, 47.38], [1.87, 7.02, 47.27], [3.1, 9.47, 47.3], [-1.23, 3.95, 45.2], [3.71, 7.63, 45.14], [3.71, 7.63, 43.26], [1.87, 7.02, 43.12], [3.09, 9.48, 43.16], [-1.22, 3.94, 41.1], [3.71, 7.63, 41.01], [3.71, 7.63, 39.13], [1.86, 7.02, 38.99], [3.09, 9.48, 39.03], [-1.21, 3.93, 36.98], [3.7, 7.63, 36.89], [3.7, 7.63, 35.0], [1.86, 7.02, 34.89], [3.09, 9.49, 34.92], [-1.2, 3.92, 32.83], [3.74, 7.66, 32.83], [3.63, 7.61, 30.97], [1.9, 7.03, 30.92], [3.1, 9.51, 30.9]], "largest_force_eV_per_A": 0.017}, "notes_on_the_results": {"warnings": ["Cu₂CdGeTe₄'s bare levels, and so the dipole, are those of its partly filled plane, and may be far from a real surface's. So may the line-up, where the crystals hardly bond.", "Alone, the slab of BaTiO₃ carries a field, by which its bare levels were moved 0.21 eV.", "Alone, the slab of BaTiO₃ has states deep in its gap, as a face that isn't fully reconstructed does. Its bare levels, the dipole and the work may therefore be far from a real surface's, and so may the line-up where the crystals hardly bond.", "Alone, the slab of Cu₂CdGeTe₄ has rearranged, moving an atom of Cu by 1.3 Å. Its bare levels are that slab's, and the work is measured against it.", "In the joined cell, through much of the slab of BaTiO₃, some distances between neighbours have changed by about 0.3 Å beyond any strain, so it may no longer have the structure that is named.", "The film is thin, and has vacuum above it, so one under an electrode could keep more polarisation. Where the cell is wide enough, it may have lost its field by splitting into columns that are polarised in opposite directions, in a pattern that depends on the cell and can differ between the joined cell and the film alone. The comparison with measurements had nearly rigid films, and doesn't test a freed one.", "The pairs of endings were ranked with nearly rigid films, and another could come first if its film were freed too. The standard errors don't allow for that, or for a tie.", "The comparison with measurements had no search of the whole zone, and took every spin–orbit shift from r²SCAN, so it doesn't test how the edges of Cu₂CdGeTe₄ are found here."], "why_null": "Values of valence_offset_eV, conduction_offset_eV, work_of_separation_J_per_m2, interface_dipole_eV and alignment that aren't known to be sound are left out."}, "run_times": ["structure search with the learned potential PET-MAD and D3 (189 atoms): 728 s on 16 vCPUs (AMD EPYC).", "r²SCAN+rVV10 potentials and edges of a bulk crystal in our DFT code, 2 runs (5 to 8 atoms): 7 s each on 16 vCPUs (AMD EPYC, Intel Xeon).", "HSE06 band edges of a bulk crystal in our DFT code, 2 runs (5 to 8 atoms): 14 to 37 s each on 16 vCPUs (AMD EPYC, Intel Xeon).", "r²SCAN+rVV10 relaxation of a slab in our DFT code, 2 runs (125 to 189 atoms): 1,005 to 4,471 s each on 16 vCPUs (AMD EPYC).", "r²SCAN+rVV10 single point of a slab in our DFT code (189 atoms): 3,430 s on 60 vCPUs (Intel Xeon).", "r²SCAN+rVV10 relaxation of a slab in our DFT code, 3 runs (64 to 189 atoms): 65 to 707 s each on 16 vCPUs (AMD EPYC, Intel Xeon).", "r²SCAN+rVV10 single point of a slab in our DFT code, 2 runs (64 to 125 atoms): 60 to 91 s each on 16 vCPUs (AMD EPYC, Intel Xeon).", "r²SCAN+rVV10 single point of a slab in our DFT code (125 atoms): 516 s on 16 vCPUs (AMD EPYC).", "r²SCAN+rVV10 single point of a slab in our DFT code (189 atoms): 343 s on 60 vCPUs (AMD EPYC).", "r²SCAN+rVV10 single point of a slab in our DFT code (189 atoms): 470 s on 32 vCPUs (Intel Xeon).", "r²SCAN+rVV10 single point of a slab in our DFT code, 3 runs (64 to 125 atoms): 117 to 151 s each on 16 vCPUs (AMD EPYC, Intel Xeon).", "potentials and band edges of a bulk crystal in our DFT code, in r²SCAN+rVV10, 2 runs (5 to 8 atoms): 9 to 16 s each on 16 vCPUs (AMD EPYC, Intel Xeon).", "r²SCAN+rVV10 relaxation of a slab in our DFT code, by its own optimiser, 2 runs (125 to 189 atoms): 128 to 657 s each on 32 vCPUs (AMD EPYC, Intel Xeon).", "r²SCAN+rVV10 single point of a slab in our DFT code, with no result as it passed its time limit: 5,404 s on 32 vCPUs (Intel Xeon).", "r²SCAN+rVV10 single point of a slab in our DFT code (189 atoms): 1,587 s on 60 vCPUs (AMD EPYC).", "HSE06 band edges of Cu₂CdGeTe₄, at listed points and over the zone, in our DFT code (8 atoms): 32 s on 16 vCPUs (AMD EPYC).", "HSE06 band edges of Cu₂CdGeTe₄ over the zone, without and with spin–orbit coupling, each started from r²SCAN, in our DFT code (8 atoms): 765 s on 16 vCPUs (Intel Xeon).", "HSE06 band edges of BaTiO₃, at listed points and over the zone, in our DFT code (5 atoms): 11 s on 16 vCPUs (AMD EPYC)."]}